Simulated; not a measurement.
{"series": "Single impacts of Xe at 25 eV on a rearranged form of amorphous SiO₂ with F, along the normal", "what_changes": "the aim", "about": "These values are gathered from the members' own records, and the series may have further members that aren't given here. A pair of members is compared in the methods that have both. The methods disagree on it if two put it in opposite orders, each by more than any stated margin, and it's otherwise too close to tell if one is within that margin. Signs are counted likewise. A percentage is null where the mean size is within the margin. Agreement between methods doesn't show that they're right.", "quantities": [{"quantity": "the share of its energy that the projectile takes away, in %", "methods_and_checks": ["Each value is from one trajectory of a neutral atom into a slab at rest, by Born–Oppenheimer dynamics in VASP in the functional that is named. It hasn't been checked against measurements. The periodic cells are small, which can change what leaves and the damage. Such cells were tested against much larger ones with Ar, on a learned potential. Where either cell lost an atom off its top, both lost as many in about 70%. The counts of broken bonds differed by 28% of their mean. Bonds are judged by distance."], "members": [{"member": "a point 0.1 Å from the highest Si atom", "note": "In r²SCAN: The Xe is reflected, and keeps 0.53 eV (2.1% of its energy). Nothing else leaves within 572 fs. Once relaxed, atoms of the slab that have moved by over 1 Å: 1 Si, 4 O and 1 F (the deepest began 4.6 Å beneath the host's top). The furthest move is 3.24 Å. Bonds between its remaining atoms that are broken: 1 Si–O. New ones: 2 Si–O (1.80 to 1.84 Å). Its own record lists a doubt.", "r²SCAN": 2.1}, {"member": "point 1 of an evenly scattered sequence", "note": "In r²SCAN: The Xe is reflected, and keeps 1.84 eV (7.3% of its energy). Nothing else leaves within 669 fs. Once relaxed, atoms of the slab that have moved by over 1 Å: 1 Si and 1 F (the deepest began 2.3 Å beneath the host's top). The furthest move is 5.23 Å. Bonds between its remaining atoms that are broken: 1 Si–F. New ones: 1 Si–F and 1 Si–O (1.67 to 1.79 Å). Its own record lists a doubt.", "r²SCAN": 7.3}]}, {"quantity": "the projectile's greatest depth beneath the host's highest atom, in Å", "methods_and_checks": ["Each value is from one trajectory of a neutral atom into a slab at rest, by Born–Oppenheimer dynamics in VASP in the functional that is named. It hasn't been checked against measurements."], "members": [{"member": "a point 0.1 Å from the highest Si atom", "note": "Its own record lists a doubt.", "r²SCAN": -0.06}, {"member": "point 1 of an evenly scattered sequence", "note": "Its own record lists a doubt.", "r²SCAN": 2.71}]}, {"quantity": "the greatest kinetic energy of any of the slab's atoms, in eV", "methods_and_checks": ["Each value is from one trajectory of a neutral atom into a slab at rest, by Born–Oppenheimer dynamics in VASP in the functional that is named. It hasn't been checked against measurements."], "members": [{"member": "a point 0.1 Å from the highest Si atom", "note": "Its own record lists a doubt.", "r²SCAN": 5.62}, {"member": "point 1 of an evenly scattered sequence", "note": "Its own record lists a doubt.", "r²SCAN": 6.93}]}, {"quantity": "the potential energy at the step with the greatest force on the projectile, in eV", "methods_and_checks": ["Single points in VASP on structures from one r²SCAN trajectory for each member, counted from the slab at rest and the projectile far away. All the methods share those structures, and what an impact leaves is partly chance, so their agreement doesn't make a jump between members a trend. No such energy has been checked against a measurement."], "members": [{"member": "a point 0.1 Å from the highest Si atom", "note": "Its own record lists a doubt.", "r²SCAN": 10.8, "r²SCAN+rVV10": 10.62, "PBEsol": 10.14, "RPBE": 11.06}, {"member": "point 1 of an evenly scattered sequence", "note": "Its own record lists a doubt.", "r²SCAN": 4.48, "r²SCAN+rVV10": 4.3, "PBEsol": 4.08, "RPBE": 4.83, "HSE06": 4.46}], "agreement": {"margin": 0.2, "all methods": {"on_each_member's_sign": {"agree": 2, "disagree": 0}, "on_each_pair's_order": {"agree": 1, "disagree": 0}}, "r²SCAN+rVV10 against r²SCAN": {"on_each_member's_sign": {"agree": 2, "disagree": 0}, "on_each_pair's_order": {"agree": 1, "disagree": 0}, "mean_difference": -0.18, "mean_absolute_difference_as_percent_of_the_mean_size": 2.4, "mean_absolute_difference_in_changes_between_members_as_percent_of_their_mean_size": 0.0}, "PBEsol against r²SCAN": {"on_each_member's_sign": {"agree": 2, "disagree": 0}, "on_each_pair's_order": {"agree": 1, "disagree": 0}, "mean_difference": -0.53, "mean_absolute_difference_as_percent_of_the_mean_size": 6.9, "mean_absolute_difference_in_changes_between_members_as_percent_of_their_mean_size": 4.1}, "RPBE against r²SCAN": {"on_each_member's_sign": {"agree": 2, "disagree": 0}, "on_each_pair's_order": {"agree": 1, "disagree": 0}, "mean_difference": 0.305, "mean_absolute_difference_as_percent_of_the_mean_size": 4.0, "mean_absolute_difference_in_changes_between_members_as_percent_of_their_mean_size": 1.4}}}, {"quantity": "the lasting energy of the relaxed slab and of all that left it, in eV", "methods_and_checks": ["Single points in VASP on structures from one r²SCAN trajectory for each member, counted from the slab at rest and the projectile far away. All the methods share those structures, and what an impact leaves is partly chance, so their agreement doesn't make a jump between members a trend. No such energy has been checked against a measurement. The periodic cells are small, which can change what leaves and the damage. Such cells were tested against much larger ones with Ar, on a learned potential. Where either cell lost an atom off its top, both lost as many in about 70%. The counts of broken bonds differed by 28% of their mean. Bonds are judged by distance."], "members": [{"member": "a point 0.1 Å from the highest Si atom", "note": "Its own record lists a doubt.", "r²SCAN": 5.32, "r²SCAN+rVV10": 5.26, "PBEsol": 4.8, "RPBE": 4.97}, {"member": "point 1 of an evenly scattered sequence", "note": "Its own record lists a doubt.", "r²SCAN": 3.92, "r²SCAN+rVV10": 3.93, "PBEsol": 3.56, "RPBE": 3.71}], "agreement": {"margin": 0.3, "all methods": {"on_each_member's_sign": {"agree": 2, "disagree": 0}, "on_each_pair's_order": {"agree": 1, "disagree": 0}}, "r²SCAN+rVV10 against r²SCAN": {"on_each_member's_sign": {"agree": 2, "disagree": 0}, "on_each_pair's_order": {"agree": 1, "disagree": 0}, "mean_difference": -0.025, "mean_absolute_difference_as_percent_of_the_mean_size": 0.8, "mean_absolute_difference_in_changes_between_members_as_percent_of_their_mean_size": 5.0}, "PBEsol against r²SCAN": {"on_each_member's_sign": {"agree": 2, "disagree": 0}, "on_each_pair's_order": {"agree": 1, "disagree": 0}, "mean_difference": -0.44, "mean_absolute_difference_as_percent_of_the_mean_size": 9.5, "mean_absolute_difference_in_changes_between_members_as_percent_of_their_mean_size": 11.4}, "RPBE against r²SCAN": {"on_each_member's_sign": {"agree": 2, "disagree": 0}, "on_each_pair's_order": {"agree": 1, "disagree": 0}, "mean_difference": -0.28, "mean_absolute_difference_as_percent_of_the_mean_size": 6.1, "mean_absolute_difference_in_changes_between_members_as_percent_of_their_mean_size": 10.0}}}]}